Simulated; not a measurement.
{"material": "amorphous Si₅₀Ta₂₈Al₂₂ oxide", "family": "silicate, aluminate and oxynitride glasses", "design": {"Al": 22, "Mg": 0, "Sr": 0, "La": 0, "Y": 0, "Sc": 0, "Ta": 28, "Ti": 0, "nitrogen": 0}, "nominal_atomic_percent": {"Si": 16.5, "Ta": 9.24, "Al": 7.26, "O": 67.0}, "method": "One small cell of this glass, which a learned potential quenched from the melt. r²SCAN in the DFT code relaxed the atoms without spin, in a cell whose volume the potential had set, and HSE06 was run on the result. A gap lies between a cell's highest filled and lowest empty levels at Γ, so tail and defect states count. The formation energy is from the elements' crystals and O₂ and N₂ molecules, with no correction. The quench is many orders of magnitude faster than any real melt's, and the glass has no hydrogen or pores, so a deposited film may be denser or lighter. This composition may crystallise or unmix when it is really melted.", "check_against_measurements": "None of these values has been checked against measurements.", "atoms_in_the_cell": {"Al": 6, "O": 55, "Si": 13, "Ta": 8}, "shows_crystalline_order": false, "formation_energy_ev_per_atom": -2.926, "r2scan_gap_ev": 3.798, "hse06_gap_ev": 4.996, "relaxation": {"converged": true, "steps": 6, "energy_change_ev": -0.3, "largest_force_left_ev_per_angstrom": 0.049}, "structure_from_the_learned_potential": {"cubic_cell_side_angstrom": 10.83, "positions_angstrom": {"Al": [[2.831, 8.235, 7.037], [2.775, 0.478, 7.834], [2.051, 10.281, 5.303], [7.001, 1.645, 0.15], [2.314, 3.248, 9.194], [5.736, 1.564, 2.652]], "O": [[4.058, 4.59, 1.641], [10.8, 3.573, 0.512], [9.189, 10.274, 3.09], [5.486, 7.536, 5.509], [1.579, 3.491, 5.501], [10.752, 6.476, 8.773], [6.624, 9.02, 7.878], [10.734, 5.265, 6.454], [4.253, 0.782, 2.167], [8.153, 10.768, 5.857], [8.54, 1.752, 4.039], [4.244, 8.037, 8.095], [0.579, 6.089, 3.712], [3.251, 2.399, 3.847], [0.285, 9.929, 5.369], [1.915, 6.817, 7.072], [6.946, 2.257, 6.194], [6.689, 6.207, 2.606], [0.325, 3.364, 3.152], [4.195, 3.178, 6.224], [7.371, 0.974, 1.766], [5.21, 8.688, 3.212], [8.718, 5.221, 10.131], [10.371, 6.024, 1.169], [1.56, 4.532, 8.434], [9.082, 4.558, 4.407], [9.433, 8.417, 7.255], [6.61, 4.86, 5.201], [6.265, 3.219, 3.106], [3.194, 8.675, 5.219], [8.997, 8.106, 4.329], [10.725, 8.216, 2.325], [1.981, 1.67, 8.74], [1.789, 1.799, 1.674], [8.932, 8.464, 10.135], [5.537, 2.44, 0.755], [9.963, 1.478, 1.735], [2.689, 1.066, 6.084], [2.136, 9.809, 7.178], [8.013, 2.859, 10.351], [3.693, 3.626, 10.088], [2.056, 6.529, 1.651], [6.162, 0.709, 4.166], [5.097, 5.492, 7.382], [7.447, 6.571, 8.109], [5.861, 8.899, 0.068], [3.792, 6.539, 3.612], [8.538, 4.276, 1.794], [4.561, 6.999, 1.099], [4.254, 0.015, 8.659], [2.16, 0.004, 3.656], [6.802, 0.425, 9.786], [6.07, 4.746, 10.573], [7.997, 8.35, 1.845], [7.016, 3.955, 8.217]], "Si": [[9.601, 4.712, 0.658], [0.891, 5.751, 7.669], [0.356, 2.548, 1.762], [0.552, 6.723, 2.201], [9.241, 8.681, 2.792], [7.371, 1.175, 5.088], [2.843, 1.168, 2.802], [3.584, 6.107, 2.023], [4.371, 7.876, 4.362], [8.77, 0.938, 2.646], [4.814, 3.86, 0.367], [2.91, 2.572, 5.412], [7.404, 4.215, 9.761]], "Ta": [[5.72, 9.871, 9.28], [7.413, 4.619, 3.356], [5.803, 7.238, 7.342], [6.12, 7.905, 1.752], [9.071, 7.315, 8.828], [5.949, 3.889, 6.608], [9.414, 9.377, 5.676], [0.118, 4.551, 4.673]]}}, "structure_relaxed_by_dft": {"cubic_cell_side_angstrom": 10.83, "positions_angstrom": {"Al": [[2.85, 8.241, 7.026], [2.769, 0.478, 7.848], [2.036, 10.325, 5.317], [7.029, 1.631, 0.148], [2.377, 3.259, 9.152], [5.716, 1.563, 2.621]], "O": [[4.079, 4.577, 1.637], [10.784, 3.562, 0.521], [9.223, 10.255, 3.106], [5.528, 7.542, 5.454], [1.557, 3.508, 5.511], [0.038, 6.548, 8.809], [6.637, 8.992, 7.935], [10.733, 5.323, 6.472], [4.226, 0.777, 2.151], [8.08, 10.729, 5.841], [8.528, 1.711, 4.049], [4.28, 8.052, 8.059], [0.548, 6.075, 3.726], [3.246, 2.394, 3.866], [0.247, 10.053, 5.406], [1.953, 6.816, 7.015], [6.883, 2.269, 6.131], [6.612, 6.213, 2.634], [0.294, 3.409, 3.153], [4.166, 3.207, 6.255], [7.385, 0.957, 1.764], [5.192, 8.707, 3.171], [8.748, 5.203, 10.087], [10.372, 6.02, 1.148], [1.609, 4.538, 8.4], [9.039, 4.541, 4.436], [9.467, 8.479, 7.293], [6.576, 4.885, 5.224], [6.291, 3.221, 3.118], [3.223, 8.688, 5.212], [9.062, 8.114, 4.379], [10.746, 8.191, 2.342], [2.006, 1.679, 8.761], [1.78, 1.827, 1.69], [8.804, 8.257, 10.11], [5.572, 2.445, 0.774], [9.968, 1.483, 1.768], [2.686, 1.085, 6.098], [2.134, 9.807, 7.17], [8.041, 2.848, 10.358], [3.757, 3.627, 10.054], [2.053, 6.465, 1.67], [6.125, 0.699, 4.133], [5.07, 5.503, 7.4], [7.466, 6.555, 7.981], [5.839, 8.933, 0.111], [3.795, 6.541, 3.608], [8.509, 4.349, 1.802], [4.544, 7.006, 1.111], [4.267, 10.808, 8.62], [2.141, 0.003, 3.655], [6.805, 0.437, 9.759], [6.113, 4.743, 10.58], [7.984, 8.324, 1.938], [7.011, 3.926, 8.218]], "Si": [[9.597, 4.701, 0.654], [0.93, 5.776, 7.673], [0.344, 2.564, 1.787], [0.545, 6.69, 2.205], [9.269, 8.661, 2.828], [7.331, 1.152, 5.065], [2.831, 1.178, 2.81], [3.594, 6.084, 2.028], [4.374, 7.883, 4.345], [8.779, 0.916, 2.658], [4.847, 3.86, 0.357], [2.887, 2.594, 5.425], [7.423, 4.195, 9.752]], "Ta": [[5.731, 9.88, 9.271], [7.388, 4.644, 3.371], [5.792, 7.21, 7.292], [6.099, 7.916, 1.73], [9.099, 7.226, 8.759], [5.931, 3.886, 6.619], [9.417, 9.414, 5.713], [0.068, 4.553, 4.709]]}}, "run_times": ["a learned potential's quench at 7 K/ps in LAMMPS, 4 melts to a run, 4 runs (400 atoms): 2,677 to 4,066 s each on 4 vCPUs (AMD EPYC, Intel Xeon).", "a learned potential's quench of 6 small cells in LAMMPS (82 atoms): 230 s on 4 vCPUs (AMD EPYC).", "r²SCAN relaxation, 6 runs (79 to 82 atoms): 29 to 65 s each on 16 vCPUs (AMD EPYC, Intel Xeon).", "r²SCAN single point, 6 runs (79 to 82 atoms): 7 to 15 s each on 16 vCPUs (AMD EPYC).", "HSE06 single point, 6 runs (79 to 82 atoms): 14 to 36 s each on 16 vCPUs (AMD EPYC, Intel Xeon)."]}